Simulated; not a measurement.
{"material": "amorphous Si₉₅Sr₅ oxide", "family": "silicate, aluminate and oxynitride glasses", "design": {"Al": 0, "Mg": 0, "Sr": 5, "La": 0, "Y": 0, "Sc": 0, "Ta": 0, "Ti": 0, "nitrogen": 0}, "nominal_atomic_percent": {"Si": 32.2, "Sr": 1.7, "O": 66.1}, "method": "One small cell of this glass, which a learned potential quenched from the melt. r²SCAN in the DFT code relaxed the atoms without spin, in a cell whose volume the potential had set, and HSE06 was run on the result. A gap lies between a cell's highest filled and lowest empty levels at Γ, so tail and defect states count. The formation energy is from the elements' crystals and O₂ and N₂ molecules, with no correction. The quench is many orders of magnitude faster than any real melt's, and the glass has no hydrogen or pores, so a deposited film may be denser or lighter. This composition may crystallise or unmix when it is really melted.", "check_against_measurements": "None of these values has been checked against measurements.", "atoms_in_the_cell": {"O": 53, "Si": 26, "Sr": 1}, "shows_crystalline_order": false, "formation_energy_ev_per_atom": -2.93, "r2scan_gap_ev": 4.633, "hse06_gap_ev": 5.75, "relaxation": {"converged": true, "steps": 6, "energy_change_ev": -0.061, "largest_force_left_ev_per_angstrom": 0.029}, "structure_from_the_learned_potential": {"cubic_cell_side_angstrom": 10.664, "positions_angstrom": {"O": [[7.262, 2.142, 1.155], [6.36, 0.688, 3.043], [9.207, 0.991, 2.483], [1.821, 6.998, 10.395], [7.106, 0.716, 5.668], [4.152, 6.236, 9.485], [5.145, 5.854, 7.106], [7.163, 4.338, 3.911], [0.707, 5.638, 1.515], [2.14, 1.283, 5.571], [1.808, 8.024, 2.282], [9.241, 5.688, 2.919], [3.246, 2.204, 10.049], [6.749, 6.476, 9.262], [5.024, 8.274, 8.089], [9.6, 3.503, 1.521], [3.514, 9.933, 6.833], [5.237, 3.017, 2.73], [1.691, 2.278, 7.968], [2.179, 4.582, 9.214], [1.734, 7.114, 5.328], [4.861, 3.932, 5.284], [6.111, 5.482, 0.932], [0.423, 9.985, 3.204], [4.982, 5.617, 3.399], [6.181, 9.182, 4.441], [9.624, 1.441, 10.6], [7.517, 6.968, 4.32], [10.648, 0.559, 6.751], [0.069, 8.467, 7.003], [2.239, 7.02, 7.863], [4.05, 3.473, 7.789], [10.41, 10.037, 9.055], [0.186, 5.754, 7.089], [6.621, 3.72, 7.166], [1.514, 0.568, 10.543], [5.868, 0.002, 7.884], [9.051, 5.041, 5.454], [4.619, 0.671, 4.963], [7.312, 3.943, 9.687], [0.228, 3.178, 6.034], [10.057, 9.741, 0.876], [4.724, 1.087, 0.938], [7.817, 1.689, 8.133], [3.564, 6.364, 1.512], [2.822, 10.419, 1.688], [3.802, 10.272, 9.577], [5.994, 7.724, 2.284], [8.417, 9.088, 2.906], [8.457, 9.907, 7.334], [2.776, 9.653, 4.249], [8.758, 5.706, 0.355], [9.167, 3.938, 7.847]], "Si": [[5.323, 6.737, 8.513], [6.089, 0.176, 4.526], [9.659, 10.082, 2.415], [2.541, 6.173, 9.21], [8.889, 2.049, 1.267], [9.799, 5.127, 1.513], [5.838, 1.724, 1.886], [2.802, 3.111, 8.815], [7.094, 8.258, 3.412], [7.257, 5.402, 10.416], [10.088, 9.878, 7.499], [1.012, 7.125, 6.731], [1.969, 9.576, 2.77], [0.981, 1.835, 6.591], [10.647, 0.151, 10.432], [7.743, 3.3, 8.249], [7.318, 0.409, 7.268], [5.134, 4.196, 6.859], [3.22, 0.654, 0.165], [1.95, 6.73, 1.328], [5.562, 4.141, 3.824], [4.501, 9.845, 8.191], [8.256, 5.512, 4.16], [3.199, 0.082, 5.417], [5.141, 6.337, 1.928], [10.034, 4.47, 6.585]], "Sr": [[3.996, 7.461, 5.306]]}}, "structure_relaxed_by_dft": {"cubic_cell_side_angstrom": 10.664, "positions_angstrom": {"O": [[7.263, 2.173, 1.165], [6.377, 0.698, 3.044], [9.195, 0.978, 2.473], [1.826, 7.005, 10.4], [7.119, 0.738, 5.667], [4.14, 6.216, 9.472], [5.136, 5.867, 7.099], [7.163, 4.329, 3.923], [0.711, 5.643, 1.52], [2.154, 1.286, 5.578], [1.805, 8.03, 2.287], [9.236, 5.682, 2.909], [3.271, 2.233, 10.066], [6.743, 6.461, 9.248], [5.015, 8.267, 8.1], [9.605, 3.502, 1.521], [3.501, 9.919, 6.83], [5.231, 3.006, 2.744], [1.696, 2.267, 7.976], [2.156, 4.58, 9.22], [1.682, 7.109, 5.344], [4.854, 3.943, 5.287], [6.12, 5.488, 0.92], [0.423, 9.998, 3.22], [4.988, 5.601, 3.384], [6.226, 9.197, 4.436], [9.621, 1.442, 10.604], [7.532, 6.961, 4.314], [10.656, 0.558, 6.755], [0.049, 8.466, 7.004], [2.216, 7.005, 7.865], [4.034, 3.486, 7.789], [10.416, 10.048, 9.053], [0.176, 5.739, 7.109], [6.615, 3.731, 7.166], [1.521, 0.601, 10.524], [5.867, 10.648, 7.855], [9.063, 5.033, 5.447], [4.633, 0.656, 4.971], [7.31, 3.936, 9.685], [0.241, 3.174, 6.039], [10.108, 9.749, 0.883], [4.743, 1.082, 0.935], [7.802, 1.683, 8.14], [3.573, 6.39, 1.521], [2.807, 10.428, 1.681], [3.807, 10.288, 9.566], [6.003, 7.717, 2.291], [8.437, 9.073, 2.883], [8.455, 9.913, 7.327], [2.775, 9.655, 4.248], [8.763, 5.698, 0.348], [9.154, 3.916, 7.838]], "Si": [[5.314, 6.734, 8.515], [6.109, 0.182, 4.528], [9.674, 10.084, 2.406], [2.527, 6.166, 9.213], [8.893, 2.047, 1.268], [9.804, 5.118, 1.514], [5.848, 1.727, 1.886], [2.792, 3.114, 8.825], [7.118, 8.255, 3.41], [7.269, 5.399, 10.405], [10.086, 9.88, 7.505], [0.978, 7.12, 6.749], [1.957, 9.593, 2.767], [0.989, 1.827, 6.596], [10.656, 0.166, 10.429], [7.732, 3.294, 8.246], [7.317, 0.407, 7.261], [5.124, 4.21, 6.864], [3.219, 0.667, 0.162], [1.95, 6.746, 1.325], [5.564, 4.137, 3.832], [4.5, 9.84, 8.184], [8.26, 5.501, 4.159], [3.202, 0.076, 5.417], [5.152, 6.336, 1.924], [10.035, 4.452, 6.591]], "Sr": [[3.909, 7.434, 5.307]]}}, "run_times": ["a learned potential's quench at 7 K/ps in LAMMPS, 4 melts to a run, 4 runs (399 to 401 atoms): 4,181 to 5,667 s each on 4 vCPUs (AMD EPYC).", "a learned potential's quench of 6 small cells in LAMMPS (80 atoms): 213 s on 4 vCPUs (AMD EPYC).", "r²SCAN relaxation, 6 runs (79 to 80 atoms): 33 to 73 s each on 16 vCPUs (AMD EPYC, Intel Xeon).", "r²SCAN single point, 6 runs (79 to 80 atoms): 5 to 14 s each on 16 vCPUs (AMD EPYC, Intel Xeon).", "HSE06 single point, 6 runs (79 to 80 atoms): 13 to 32 s each on 16 vCPUs (AMD EPYC, Intel Xeon)."]}